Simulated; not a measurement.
{"formula": "Fr2CuMnS4", "space_group": "Fddd", "property": "orbital make-up of the electronic states", "method": {"name": "r²SCAN+rVV10, with Löwdin's projections of the states", "program": "our DFT code", "known_error": "In our tests on 61 crystals, our DFT code and VASP agreed within 0.05 eV on a centre and 1 point on a share nine times in ten, but another choice of orbitals often changes a share by 10 to 60% of itself, and typically moves a centre by 0.1 eV, or by 0.3 for an early metal's d and 0.7 for a metal's p."}, "notes": ["Our DFT code projects the states on free atoms' orbitals, made orthogonal by Löwdin's method, and our own script averages over energy, so counts and shares are approximate.", "A shell's centre is the mean energy of the middle 80% of its filled states, over all its element's atoms, and its marks are the means around their 10% and 90% points. Its count includes its share of the bonds, so a formally empty shell has one too.", "Energies are from the valence-band top, and states are counted down to −12 eV, or −17 for S 3p. A shell may have gaps between its marks, so its centre is a mean and needn't be a level. Weight in a distant band can pull a mark far out, and the centre too.", "The shares of the highest filled and the lowest empty state are means over any states that are degenerate with them. Those within 0.3 eV can differ, since a flatter band nearby can outweigh that state.", "The rest of the states lies in shells that aren't named, such as most elements' outer s, or in no orbital, as between the atoms. Most metals' empty p shells aren't projected on, so their neighbours' counts and shares take in part of that weight.", "The values leave out spin–orbit coupling.", "The remaining notes are on the crystal's structure and ground state.", "Nearly all the compounds of Fr from which the hull is built are copies of like elements' compounds, so a missing competing phase is likelier than usual.", "Without a U, the gap in r²SCAN+rVV10 of a compound with moments on an open d shell can be several times too narrow.", "r²SCAN+rVV10 can choose the wrong magnetic order, or give one to a crystal that really has none."], "caution": "The crystal's structure or ground state is in some doubt; see the notes after the results.", "values": {"filled_shells": {"Cu 3d": {"electrons_per_atom": 9.5, "centre_eV": -2.59, "lower_mark_eV": -4.0, "upper_mark_eV": -0.8}, "Mn 3d": {"electrons_per_atom": 5.4, "centre_eV": -3.24, "lower_mark_eV": -4.6, "upper_mark_eV": -1.0}, "S 3p": {"electrons_per_atom": 4.8, "centre_eV": -2.82, "lower_mark_eV": -4.7, "upper_mark_eV": -0.7}}, "shares_within_0.3_eV_of_the_valence_band_top_percent": {"S 3p": 64, "Cu 3d": 23, "Mn 3d": 10, "the rest": 3}, "shares_within_0.3_eV_of_the_conduction_band_bottom_percent": {"S 3p": 49, "Mn 3d": 34, "Cu 3d": 6, "the rest": 11}, "shares_of_the_highest_filled_state_percent": {"S 3p": 61, "Cu 3d": 20, "Mn 3d": 16, "the rest": 3}, "shares_of_the_lowest_empty_state_percent": {"S 3p": 43, "Mn 3d": 33, "Cu 3d": 6, "the rest": 18}, "other_spins_edge_below_the_valence_band_top_eV": 0.18, "other_spins_edge_above_the_conduction_band_bottom_eV": 0.95, "top_and_bottom_have_opposite_spins": false}, "structure": {"origin_choice": 2, "cell": {"a": 5.546, "b": 13.854, "c": 24.305}, "sites": [["Fr", "16g", 0.125, 0.125, 0.3012], ["Cu", "8a", 0.125, 0.125, 0.125], ["Mn", "8b", 0.125, 0.125, 0.625], ["S", "32h", 0.1056, 0.2874, 0.8254]], "relaxed_in": "r²SCAN+rVV10", "starting_structure": "a guess, made by putting other elements into another crystal's structure, with its cell estimated from like compounds, by learned potentials and a fit to DFT's volumes"}, "ground_state": {"method": "r²SCAN+rVV10", "program": "our DFT code", "energy_above_hull_meV_per_atom": 17, "magnetic_order": "ferromagnetic", "kind_of_order_is_decided_in_this_method": false}, "notes_on_the_results": {"notes": ["The remaining notes are on the crystal's structure and ground state.", "The magnetic order is undecided, since the lowest states are too close to rank with confidence."]}, "run_times": {"this_property": ["Our DFT code, r²SCAN+rVV10 single point with density of states (16 atoms, 6×6×6 k-mesh, 11×11×11 k-mesh for the density of states, spin-polarised): 7.1 min on 16 vCPUs (Intel Xeon)."]}}